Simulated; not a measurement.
{"formula": "Fr2CdS2", "space_group": "Ibam", "property": "band gap", "method": {"name": "HSE06, without phonons or spin–orbit coupling, but for the values that name the coupling", "program": "dft", "known_error": "In our tests on 150 semiconductors to which it gave 1 to 4 eV, HSE06 missed the measured gap by 0.3 eV on average, and was up to about 1 eV too narrow in ionic ones."}, "notes": ["HSE06's band edges were sought on its k-mesh, at points where the ground state's bands lie at or near their edges, and where its own levels pointed to a narrower gap. So a place that symmetry doesn't fix is usually taken from those bands, and is only rough.", "The change that spin–orbit coupling makes to the gap is from HSE06 made self-consistent with it.", "Coordinates of k are in the reciprocal axes of the conventional cell.", "The remaining notes are on the crystal's structure and ground state.", "Nearly all the compounds of Fr from which the hull is built are copies of like elements' compounds, so a missing competing phase is likelier than usual."], "structure": {"cell": {"a": 7.433, "b": 14.198, "c": 6.763}, "sites": [["Fr", "8j", 0.1625, 0.35, 0], ["Cd", "4a", 0, 0, 0.25], ["S", "8j", 0.1837, 0.0976, 0]], "relaxed_in": "r²SCAN+rVV10", "starting_structure": "a guess, made by putting other elements into another crystal's structure, with its cell estimated from like compounds, by learned potentials and a fit to DFT's volumes"}, "values": {"band_gap_eV": 2.89, "gap_type": "indirect", "valence_top_at": "near k = (0, 1, 0.2)", "conduction_bottom_at": "Γ", "least_direct_gap_eV": 2.97, "least_direct_gap_at": "Γ", "band_gap_with_spin_orbit_eV": 2.85, "least_direct_gap_with_spin_orbit_eV": 2.91}, "ground_state": {"method": "r²SCAN+rVV10", "program": "dft", "energy_above_hull_meV_per_atom": 0, "band_gap_eV": 2.38, "band_gap_with_spin_orbit_eV": 2.37, "magnetic_order": "none"}, "run_times": {"this_property": ["HSE06 single point with band energies (10 atoms, 32 k-points, bands at 5 k-points): 27 s on 32 vCPUs (Intel Xeon).", "HSE06 single point with band energies (10 atoms, 16 k-points, bands at 1 k-point): 9 s on 16 vCPUs (AMD EPYC).", "HSE06+SOC single point with band energies (10 atoms, 16 k-points, bands at 1 k-point): 7.3 min on 32 vCPUs (Intel Xeon).", "Together these used 4.2 vCPU-hours."]}}